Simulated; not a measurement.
{"material": "P4/nmm SrHCl(101) on F-43m GaP(110)", "family": "junctions of semiconductors and insulators", "design": {"substrate": "GaP", "film": "SrHCl", "fit": 1}, "method": "One abrupt interface between two stoichiometric slabs in vacuum, at 0 K, with the film strained to the substrate. Indices are on the axes of each space group's standard setting. Each crystal was relaxed beforehand in r²SCAN+rVV10 in VASP. The learned potential PET-MAD ranked its faces and endings, and with D3 chose the arrangement, and but for magnetic metals and some other magnets set the film's thinning and inner displacements and each slab's far face, which DFT holds as they are. r²SCAN+rVV10 in our DFT code (PAW, 480 eV, dipole correction) relaxed up to 6 Å on each side of the interface, and the same atoms of each slab alone, for up to three pairs of endings. The values are those of the pair with the highest work of separation less the cost of its two cuts, which is the potential's less what the bare slabs gain in DFT. Band edges are those of the unstrained bulk crystals in HSE06, plus any spin–orbit shift from r²SCAN in VASP, lined up by the atoms' potentials in each slab's middle, and followed to the interface along any field there.", "check_against_measurements": {"summary": "The valence offsets were compared with published measurements on 103 pairs, whatever face was measured, and the conduction offsets on 40, many of them derived from measured gaps. They were 0.91 and 0.93 eV off (root mean square). Half of the valence offsets were within 0.38 eV, but 19 missed by over 1 eV, and the worst by 3.9 eV. Sorted afterwards, those with a face that is said to be made neutral by a partly filled plane, or with a warning of a field, did no better than predicting no change, and those with a gap of over 6 eV were about 1.2 eV off. The work and the dipole are unchecked. About a fifth of the library was added after this comparison: most of its magnets, ordered alloys and semimetals, every crystal of over 24 atoms, and those with Pr, Nd or a noble gas.", "properties": {"valence offset": {"bar": "missed, with a mean error in a change of 0.92 eV, against a bar of 0.35 and 1.76 for predicting no change", "least_change_taken_as_resolved": "0.95 eV"}, "conduction offset": {"bar": "missed, with a mean error in a change of 0.70 eV, against a bar of 0.35 and 1.42 for predicting no change", "least_change_taken_as_resolved": "0.95 eV"}}}, "known_limit": "Our DFT code often warns that a k-mesh, which is shifted off Γ, lacks the crystal's symmetry. For 107 bulk crystals with that warning, the HSE06 gaps were within 0.1 eV of VASP's. Its effect on the slabs is untested.", "warnings": ["Nothing tests how far the two crystals would react in time, or whether this interface could be grown. Other faces, endings or oxygen contents can give very different values."], "caution": "Some of these results are doubtful; see the notes after them.", "substrate": {"formula": "GaP", "space_group": "F-43m", "lattice_lengths_A": [5.434, 5.434, 5.434], "face": "(110)", "cells_in_the_ending": 1, "outer_planes_before_relaxing": "GaP, GaP at 1.9 Å", "on_the_relaxed_bare_face": "each element's outermost atom lies at a depth of 0.0 Å for P and 0.6 Å for Ga", "hse06_gap_eV": 2.21, "r2scan_rvv10_gap_without_spin_orbit_coupling_eV": 1.79, "spin_orbit_coupling_included": true, "bare_ionisation_energy_eV": 5.75, "bare_electron_affinity_eV": 3.53}, "film": {"formula": "SrHCl", "space_group": "P4/nmm", "lattice_lengths_A": [4.085, 4.085, 6.942], "face": "(101)", "cells_in_the_ending": 1, "outer_planes_before_relaxing": "Cl, H at 0.5 Å, Sr at 1.2 Å, Sr at 1.6 Å", "on_the_relaxed_bare_face": "each element's outermost atom lies at a depth of 0.0 Å for Cl, 0.4 Å for H and 1.1 Å for Sr", "note": "The lattice lengths are the unstrained crystal's, and the bare levels the strained film's.", "hse06_gap_eV": 5.04, "r2scan_rvv10_gap_without_spin_orbit_coupling_eV": 4.34, "spin_orbit_coupling_included": true, "bare_ionisation_energy_eV": 7.08, "bare_electron_affinity_eV": 2.04}, "fit": "4 cells of SrHCl(101) on 6 of GaP(110), with [10-1] along [1-10], in 125.3 Å² and 264 atoms; the film is strained by −0.2% and −4.6% in the plane and +1.5% along its normal", "values": {"valence_offset_eV": -1.96, "conduction_offset_eV": 0.87, "work_of_separation_J_per_m2": 0.5, "shortest_distance_across_A": 1.66, "interface_dipole_eV": -0.62, "alignment": "straddling (type I), with the lower conduction edge in GaP and the higher valence edge in GaP"}, "standard_errors": {}, "definitions": {"valence_offset_eV": "The film's valence edge less the substrate's.", "conduction_offset_eV": "The film's conduction edge less the substrate's.", "work_of_separation_J_per_m2": "The energy to part the interface into two relaxed slabs, with the film still strained.", "shortest_distance_across_A": "The shortest distance between an atom of the substrate and one of the film.", "interface_dipole_eV": "How far joining raises the film's levels against the substrate's, from where a common vacuum level puts them."}, "search": ["the learned potential PET-MAD, with D3's dispersion, relaxed 32 placings, and has a work of separation of 0.48 J/m² for this one", "GaP ends, before relaxing and in one cell of its face, in GaP, GaP at 1.9 Å", "SrHCl ends, before relaxing and in one cell of its face, in Cl, H at 0.5 Å, Sr at 1.2 Å, Sr at 1.6 Å"], "other_endings": [], "bonding": "shortest distance across 1.66 Å (H–Ga, the film's atom first); contacts within 1.17 times their covalent radii and 0.7 Å of both atoms' shortest: H–Ga 1.6 per nm² at 1.66–1.68 Å, Cl–Ga 2.4 per nm² at 2.57–2.59 Å, Sr–P 4.0 per nm² at 2.94–3.50 Å", "structure": {"cell_A": [[7.685, 0.0, 0.0], [0.0, 16.303, 0.0], [0.0, 0.0, 53.76]], "symbols": "Ga P Ga P Ga P Ga P Ga P Ga P Ga P Ga P Ga P Ga P Ga P Ga P Ga P Ga P Ga P Ga P Ga P Ga P Ga P Ga P Ga P Ga P Ga P Ga P Ga P Ga P Ga P Ga P Ga P Ga P Ga P Ga P Ga P Ga P Ga P Ga P Ga P Ga P Ga P Ga P Ga P Ga P Ga P Ga P Ga P Ga P Ga P Ga P Ga P Ga P Ga P Ga P Ga P Ga P Ga P Ga P Ga P Ga P Ga P Ga P Cl H Sr Sr H Cl Cl H Sr Sr H Cl Cl H Sr Sr H Cl Cl H Sr Sr H Cl Cl H Sr Sr H Cl Cl H Sr Sr H Cl Cl H Sr Sr H Cl Cl H Sr Sr H Cl Cl H Sr Sr H Cl Cl H Sr Sr H Cl Cl H Sr Sr H Cl Cl H Sr Sr H Cl Cl H Sr Sr H Cl Cl H Sr Sr H Cl Cl H Sr Sr H Cl Cl H Sr Sr H Cl Cl H Sr Sr H Cl Cl H Sr Sr H Cl Cl H Sr Sr H Cl Cl H Sr Sr H Cl Cl H Sr Sr H Cl Cl H Sr Sr H Cl Cl H Sr Sr H Cl Cl H Sr Sr H Cl", "substrate_atoms": 120, "positions_from_the_learned_potential_A": [[1.92, 2.34, 7.49], [7.68, 1.2, 6.89], [7.68, 0.0, 8.94], [1.92, 4.08, 9.02], [1.92, 2.7, 10.95], [7.68, 1.34, 10.91], [0.0, 0.0, 12.85], [1.92, 4.08, 12.85], [1.92, 2.72, 14.77], [0.0, 1.36, 14.77], [0.0, 0.0, 16.69], [1.92, 4.08, 16.69], [1.92, 2.72, 18.61], [0.0, 1.36, 18.61], [7.68, 16.3, 20.5], [1.92, 4.07, 20.56], [1.92, 2.67, 22.46], [7.67, 1.36, 22.4], [0.04, 16.02, 24.04], [1.87, 3.75, 24.55], [1.92, 7.77, 7.49], [7.68, 6.64, 6.89], [7.68, 5.44, 8.94], [1.92, 9.51, 9.02], [1.92, 8.14, 10.95], [7.68, 6.77, 10.91], [0.0, 5.43, 12.85], [1.92, 9.51, 12.85], [1.92, 8.15, 14.77], [0.0, 6.79, 14.77], [0.0, 5.43, 16.69], [1.92, 9.51, 16.69], [1.92, 8.15, 18.61], [0.0, 6.79, 18.61], [0.01, 5.44, 20.55], [1.91, 9.47, 20.58], [1.92, 8.15, 22.58], [7.68, 6.76, 22.56], [7.63, 4.96, 24.11], [1.99, 9.49, 24.57], [1.92, 13.21, 7.49], [7.68, 12.07, 6.89], [7.68, 10.87, 8.94], [1.92, 14.95, 9.02], [1.92, 13.57, 10.95], [7.68, 12.2, 10.91], [0.0, 10.87, 12.85], [1.92, 14.94, 12.85], [1.92, 13.59, 14.77], [0.0, 12.23, 14.77], [0.0, 10.87, 16.69], [1.92, 14.94, 16.69], [1.92, 13.59, 18.61], [0.0, 12.23, 18.61], [0.02, 10.87, 20.52], [1.91, 14.95, 20.54], [1.94, 13.7, 22.55], [0.06, 12.29, 22.39], [0.08, 10.76, 24.11], [2.0, 14.9, 24.62], [5.76, 2.34, 7.49], [3.84, 1.2, 6.89], [3.84, 0.0, 8.94], [5.76, 4.08, 9.02], [5.77, 2.7, 10.95], [3.84, 1.34, 10.91], [3.84, 0.0, 12.85], [5.76, 4.08, 12.85], [5.76, 2.72, 14.77], [3.84, 1.36, 14.77], [3.84, 0.0, 16.69], [5.76, 4.08, 16.69], [5.76, 2.72, 18.61], [3.84, 1.36, 18.61], [3.83, 16.28, 20.51], [5.76, 4.08, 20.53], [5.7, 2.67, 22.42], [3.82, 1.32, 22.41], [3.91, 16.26, 24.3], [5.63, 3.86, 24.42], [5.76, 7.77, 7.49], [3.84, 6.64, 6.89], [3.84, 5.44, 8.94], [5.76, 9.51, 9.02], [5.77, 8.14, 10.95], [3.84, 6.77, 10.91], [3.84, 5.43, 12.85], [5.76, 9.51, 12.85], [5.76, 8.15, 14.77], [3.84, 6.79, 14.77], [3.84, 5.43, 16.69], [5.76, 9.51, 16.69], [5.76, 8.15, 18.61], [3.84, 6.79, 18.61], [3.84, 5.43, 20.54], [5.77, 9.5, 20.53], [5.76, 8.14, 22.45], [3.82, 6.76, 22.52], [3.69, 5.17, 24.26], [5.76, 9.58, 24.33], [5.76, 13.21, 7.49], [3.84, 12.07, 6.89], [3.84, 10.87, 8.94], [5.76, 14.95, 9.02], [5.77, 13.57, 10.95], [3.84, 12.2, 10.91], [3.84, 10.87, 12.85], [5.76, 14.94, 12.85], [5.76, 13.59, 14.77], [3.84, 12.23, 14.77], [3.84, 10.87, 16.69], [5.76, 14.94, 16.69], [5.76, 13.59, 18.61], [3.84, 12.23, 18.61], [3.83, 10.85, 20.49], [5.76, 14.95, 20.5], [5.79, 13.6, 22.42], [3.83, 12.33, 22.34], [3.82, 10.65, 23.84], [5.77, 14.85, 24.35], [5.84, 7.07, 46.87], [1.33, 7.08, 46.42], [0.03, 5.04, 45.8], [3.43, 7.07, 45.22], [2.28, 5.04, 44.69], [5.26, 5.03, 43.94], [0.29, 7.07, 43.39], [3.27, 7.07, 42.77], [2.11, 5.03, 42.13], [5.44, 7.07, 41.7], [4.28, 5.04, 41.01], [7.28, 5.03, 40.45], [2.27, 7.06, 39.78], [5.27, 7.07, 39.23], [4.11, 5.02, 38.53], [7.42, 7.08, 38.14], [6.26, 5.04, 37.44], [1.57, 5.03, 36.88], [4.25, 7.06, 36.21], [7.25, 7.07, 35.66], [6.08, 5.02, 34.95], [1.71, 7.08, 34.56], [0.55, 5.04, 33.87], [3.55, 5.03, 33.31], [6.22, 7.06, 32.63], [1.54, 7.07, 32.08], [0.4, 5.03, 31.41], [3.66, 7.04, 30.86], [2.6, 4.92, 30.24], [5.52, 4.94, 29.68], [0.81, 6.99, 29.38], [3.57, 7.02, 28.16], [2.31, 5.05, 27.71], [5.23, 7.43, 26.33], [3.54, 5.97, 25.71], [7.4, 5.58, 26.65], [5.84, 11.15, 46.87], [1.33, 11.15, 46.42], [0.03, 9.11, 45.8], [3.43, 11.15, 45.22], [2.28, 9.11, 44.69], [5.26, 9.11, 43.94], [0.29, 11.15, 43.39], [3.27, 11.15, 42.77], [2.11, 9.11, 42.13], [5.44, 11.15, 41.7], [4.28, 9.11, 41.01], [7.28, 9.11, 40.45], [2.27, 11.14, 39.78], [5.27, 11.15, 39.23], [4.11, 9.1, 38.53], [7.42, 11.16, 38.14], [6.26, 9.11, 37.44], [1.57, 9.11, 36.88], [4.25, 11.14, 36.21], [7.25, 11.15, 35.66], [6.08, 9.1, 34.95], [1.71, 11.16, 34.56], [0.55, 9.11, 33.87], [3.55, 9.11, 33.31], [6.22, 11.14, 32.63], [1.54, 11.15, 32.08], [0.38, 9.1, 31.41], [3.67, 11.17, 31.0], [2.55, 9.14, 30.38], [5.48, 9.11, 29.9], [0.57, 11.24, 29.27], [3.45, 11.21, 28.55], [2.32, 9.17, 27.97], [5.69, 11.02, 27.63], [4.32, 9.34, 26.99], [7.45, 8.9, 27.01], [5.84, 15.22, 46.87], [1.33, 15.23, 46.42], [0.03, 13.19, 45.8], [3.43, 15.22, 45.22], [2.28, 13.19, 44.69], [5.26, 13.19, 43.94], [0.29, 15.22, 43.39], [3.27, 15.22, 42.77], [2.11, 13.19, 42.13], [5.44, 15.22, 41.7], [4.28, 13.19, 41.01], [7.28, 13.18, 40.45], [2.27, 15.21, 39.78], [5.27, 15.22, 39.23], [4.11, 13.17, 38.53], [7.42, 15.23, 38.14], [6.26, 13.19, 37.44], [1.57, 13.18, 36.88], [4.25, 15.21, 36.21], [7.25, 15.22, 35.66], [6.08, 13.17, 34.95], [1.71, 15.23, 34.56], [0.55, 13.19, 33.87], [3.55, 13.18, 33.31], [6.22, 15.21, 32.63], [1.54, 15.22, 32.08], [0.41, 13.19, 31.41], [3.7, 15.24, 30.88], [2.57, 13.25, 30.26], [5.55, 13.23, 29.78], [0.61, 15.19, 28.98], [3.59, 15.28, 28.17], [2.37, 13.16, 27.65], [5.84, 14.89, 27.28], [4.56, 12.95, 26.83], [0.01, 12.37, 26.07], [5.84, 3.0, 46.87], [1.33, 3.0, 46.42], [0.03, 0.96, 45.8], [3.43, 3.0, 45.22], [2.28, 0.96, 44.69], [5.26, 0.96, 43.94], [0.29, 2.99, 43.39], [3.27, 3.0, 42.77], [2.11, 0.96, 42.13], [5.44, 3.0, 41.7], [4.28, 0.96, 41.01], [7.28, 0.96, 40.45], [2.27, 2.99, 39.78], [5.27, 2.99, 39.23], [4.11, 0.94, 38.53], [7.42, 3.01, 38.14], [6.26, 0.96, 37.44], [1.57, 0.96, 36.88], [4.25, 2.99, 36.21], [7.25, 2.99, 35.66], [6.08, 0.94, 34.95], [1.71, 3.01, 34.56], [0.55, 0.96, 33.87], [3.55, 0.96, 33.31], [6.22, 2.99, 32.63], [1.54, 2.99, 32.08], [0.39, 0.95, 31.35], [3.72, 2.97, 30.94], [2.56, 0.96, 30.17], [5.54, 0.96, 29.56], [0.66, 2.96, 29.04], [3.6, 2.99, 27.96], [2.34, 0.94, 27.49], [5.93, 3.12, 27.36], [4.08, 0.85, 25.72], [7.4, 0.96, 26.3]], "relaxed_positions_A": [[1.92, 2.34, 7.49], [7.68, 1.2, 6.89], [7.68, 0.0, 8.94], [1.92, 4.08, 9.02], [1.92, 2.7, 10.95], [7.68, 1.34, 10.91], [0.0, 0.0, 12.85], [1.92, 4.08, 12.85], [1.92, 2.72, 14.77], [0.0, 1.36, 14.77], [0.0, 0.0, 16.69], [1.92, 4.08, 16.69], [1.92, 2.72, 18.61], [0.0, 1.36, 18.61], [7.69, 16.3, 20.51], [1.92, 4.07, 20.56], [1.93, 2.69, 22.49], [7.68, 1.36, 22.42], [0.04, 16.03, 24.07], [1.88, 3.78, 24.57], [1.92, 7.77, 7.49], [7.68, 6.64, 6.89], [7.68, 5.44, 8.94], [1.92, 9.51, 9.02], [1.92, 8.14, 10.95], [7.68, 6.77, 10.91], [0.0, 5.43, 12.85], [1.92, 9.51, 12.85], [1.92, 8.15, 14.77], [0.0, 6.79, 14.77], [0.0, 5.43, 16.69], [1.92, 9.51, 16.69], [1.92, 8.15, 18.61], [0.0, 6.79, 18.61], [0.01, 5.44, 20.55], [1.92, 9.47, 20.57], [1.93, 8.15, 22.56], [7.69, 6.76, 22.54], [7.64, 5.0, 24.12], [1.99, 9.43, 24.58], [1.92, 13.21, 7.49], [7.68, 12.07, 6.89], [7.68, 10.87, 8.94], [1.92, 14.95, 9.02], [1.92, 13.57, 10.95], [7.68, 12.2, 10.91], [0.0, 10.87, 12.85], [1.92, 14.94, 12.85], [1.92, 13.59, 14.77], [0.0, 12.23, 14.77], [0.0, 10.87, 16.69], [1.92, 14.94, 16.69], [1.92, 13.59, 18.61], [0.0, 12.23, 18.61], [0.02, 10.87, 20.53], [1.91, 14.94, 20.56], [1.94, 13.69, 22.58], [0.05, 12.28, 22.43], [0.07, 10.71, 24.12], [2.0, 14.9, 24.64], [5.76, 2.34, 7.49], [3.84, 1.2, 6.89], [3.84, 0.0, 8.94], [5.76, 4.08, 9.02], [5.77, 2.7, 10.95], [3.84, 1.34, 10.91], [3.84, 0.0, 12.85], [5.76, 4.08, 12.85], [5.76, 2.72, 14.77], [3.84, 1.36, 14.77], [3.84, 0.0, 16.69], [5.76, 4.08, 16.69], [5.76, 2.72, 18.61], [3.84, 1.36, 18.61], [3.83, 16.28, 20.52], [5.77, 4.08, 20.54], [5.71, 2.67, 22.44], [3.82, 1.32, 22.43], [3.9, 16.27, 24.33], [5.64, 3.87, 24.43], [5.76, 7.77, 7.49], [3.84, 6.64, 6.89], [3.84, 5.44, 8.94], [5.76, 9.51, 9.02], [5.77, 8.14, 10.95], [3.84, 6.77, 10.91], [3.84, 5.43, 12.85], [5.76, 9.51, 12.85], [5.76, 8.15, 14.77], [3.84, 6.79, 14.77], [3.84, 5.43, 16.69], [5.76, 9.51, 16.69], [5.76, 8.15, 18.61], [3.84, 6.79, 18.61], [3.84, 5.43, 20.54], [5.77, 9.5, 20.54], [5.76, 8.13, 22.46], [3.82, 6.76, 22.51], [3.72, 5.2, 24.28], [5.76, 9.5, 24.37], [5.76, 13.21, 7.49], [3.84, 12.07, 6.89], [3.84, 10.87, 8.94], [5.76, 14.95, 9.02], [5.77, 13.57, 10.95], [3.84, 12.2, 10.91], [3.84, 10.87, 12.85], [5.76, 14.94, 12.85], [5.76, 13.59, 14.77], [3.84, 12.23, 14.77], [3.84, 10.87, 16.69], [5.76, 14.94, 16.69], [5.76, 13.59, 18.61], [3.84, 12.23, 18.61], [3.83, 10.85, 20.51], [5.77, 14.94, 20.52], [5.79, 13.59, 22.46], [3.83, 12.31, 22.38], [3.83, 10.6, 23.88], [5.76, 14.86, 24.38], [5.83, 7.08, 46.91], [1.32, 7.09, 46.46], [0.03, 5.05, 45.83], [3.42, 7.08, 45.26], [2.27, 5.05, 44.72], [5.25, 5.05, 43.98], [0.28, 7.08, 43.43], [3.26, 7.08, 42.81], [2.11, 5.05, 42.17], [5.43, 7.08, 41.74], [4.28, 5.05, 41.05], [7.27, 5.04, 40.49], [2.26, 7.07, 39.81], [5.26, 7.08, 39.26], [4.1, 5.03, 38.56], [7.41, 7.09, 38.17], [6.25, 5.05, 37.48], [1.56, 5.04, 36.92], [4.24, 7.07, 36.24], [7.24, 7.08, 35.69], [6.08, 5.03, 34.99], [1.71, 7.09, 34.6], [0.54, 5.05, 33.91], [3.54, 5.04, 33.35], [6.22, 7.07, 32.67], [1.53, 7.08, 32.12], [0.38, 5.05, 31.44], [3.67, 7.06, 30.96], [2.58, 4.94, 30.29], [5.51, 4.97, 29.66], [0.74, 7.01, 29.39], [3.54, 7.06, 28.23], [2.31, 5.07, 27.8], [5.27, 7.48, 26.56], [3.62, 6.0, 25.74], [7.44, 5.61, 26.62], [5.83, 11.16, 46.91], [1.32, 11.16, 46.46], [0.03, 9.12, 45.83], [3.42, 11.16, 45.26], [2.27, 9.12, 44.72], [5.25, 9.12, 43.98], [0.28, 11.16, 43.43], [3.26, 11.16, 42.81], [2.11, 9.12, 42.17], [5.43, 11.16, 41.74], [4.28, 9.13, 41.05], [7.27, 9.12, 40.49], [2.26, 11.15, 39.81], [5.26, 11.16, 39.26], [4.1, 9.11, 38.56], [7.41, 11.17, 38.17], [6.25, 9.13, 37.48], [1.56, 9.12, 36.92], [4.24, 11.15, 36.24], [7.24, 11.16, 35.69], [6.08, 9.11, 34.99], [1.71, 11.17, 34.6], [0.54, 9.13, 33.91], [3.54, 9.12, 33.35], [6.22, 11.15, 32.67], [1.53, 11.16, 32.12], [0.35, 9.11, 31.45], [3.68, 11.18, 31.07], [2.54, 9.15, 30.44], [5.47, 9.1, 29.89], [0.56, 11.26, 29.31], [3.46, 11.23, 28.62], [2.32, 9.19, 28.05], [5.71, 11.08, 27.69], [4.28, 9.45, 26.99], [7.49, 8.99, 27.02], [5.83, 15.24, 46.91], [1.32, 15.24, 46.46], [0.03, 13.2, 45.83], [3.42, 15.24, 45.26], [2.27, 13.2, 44.72], [5.25, 13.2, 43.98], [0.28, 15.23, 43.43], [3.26, 15.24, 42.81], [2.11, 13.2, 42.17], [5.43, 15.24, 41.74], [4.28, 13.2, 41.05], [7.27, 13.2, 40.49], [2.26, 15.22, 39.81], [5.26, 15.23, 39.26], [4.1, 13.18, 38.56], [7.41, 15.25, 38.17], [6.25, 13.2, 37.48], [1.56, 13.2, 36.92], [4.24, 15.22, 36.24], [7.24, 15.23, 35.69], [6.08, 13.18, 34.99], [1.71, 15.25, 34.6], [0.54, 13.2, 33.91], [3.54, 13.2, 33.35], [6.22, 15.22, 32.67], [1.53, 15.23, 32.12], [0.4, 13.2, 31.45], [3.71, 15.25, 30.96], [2.57, 13.27, 30.31], [5.55, 13.25, 29.81], [0.59, 15.21, 29.01], [3.59, 15.27, 28.22], [2.37, 13.17, 27.73], [5.84, 14.9, 27.32], [4.54, 12.97, 26.84], [0.04, 12.39, 26.08], [5.83, 3.01, 46.91], [1.32, 3.01, 46.46], [0.03, 0.97, 45.83], [3.42, 3.01, 45.26], [2.27, 0.97, 44.72], [5.25, 0.97, 43.98], [0.28, 3.01, 43.43], [3.26, 3.01, 42.81], [2.11, 0.97, 42.17], [5.43, 3.01, 41.74], [4.28, 0.97, 41.05], [7.27, 0.97, 40.49], [2.26, 3.0, 39.81], [5.26, 3.01, 39.26], [4.1, 0.96, 38.56], [7.41, 3.02, 38.17], [6.25, 0.97, 37.48], [1.56, 0.97, 36.92], [4.24, 3.0, 36.24], [7.24, 3.01, 35.69], [6.08, 0.96, 34.99], [1.71, 3.02, 34.6], [0.54, 0.97, 33.91], [3.54, 0.97, 33.35], [6.22, 3.0, 32.67], [1.53, 3.01, 32.12], [0.37, 0.96, 31.39], [3.73, 2.99, 30.99], [2.55, 0.97, 30.21], [5.54, 0.98, 29.56], [0.64, 2.98, 29.06], [3.61, 3.01, 28.0], [2.36, 0.94, 27.61], [5.94, 3.13, 27.37], [4.08, 0.83, 25.76], [7.44, 0.97, 26.3]], "largest_force_eV_per_A": 0.052}, "notes_on_the_results": {"warnings": ["The joined cell has rearranged, moving an atom of H in SrHCl by 1.6 Å, and another search could end elsewhere.", "The crystals have begun to react or mix, and the values include that. These atoms have lost at least half of their shortest bonds to their own crystal, and are bonded to the other: 1 Sr of SrHCl (from H to P) and 1 H of SrHCl (from Sr to Ga)."]}, "run_times": ["structure search with the learned potential PET-MAD and D3 (264 atoms): 454 s on 16 vCPUs (Intel Xeon).", "r²SCAN+rVV10 potentials and edges of a bulk crystal in our DFT code, 2 runs (2 to 6 atoms): 3 to 6 s each on 16 vCPUs (AMD EPYC).", "HSE06 band edges of a bulk crystal in our DFT code, 2 runs (2 to 6 atoms): 8 to 14 s each on 16 vCPUs (Intel Xeon).", "r²SCAN+rVV10 relaxation of a slab in our DFT code, 3 runs (120 to 264 atoms): 117 to 2,509 s each on 16 vCPUs (Intel Xeon).", "r²SCAN+rVV10 single point of a slab in our DFT code (264 atoms): 271 s on 60 vCPUs (Intel Xeon).", "r²SCAN+rVV10 single point of a slab in our DFT code, 2 runs (120 to 144 atoms): 207 to 222 s each on 16 vCPUs (Intel Xeon)."]}